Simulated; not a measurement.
{"material": "P-31m CdAs₂O₆(10-10) on Fm-3m SrF₂(111)", "family": "junctions of semiconductors and insulators", "design": {"substrate": "SrF2", "film": "CdAs2O6", "fit": 1}, "method": "One abrupt interface between two stoichiometric slabs in vacuum, at 0 K, with the film strained to the substrate. Indices are on the axes of each space group's standard setting. Each crystal was relaxed beforehand in r²SCAN+rVV10 in VASP. The learned potential PET-MAD ranked its faces and endings, and with D3 chose the arrangement, and but for magnetic metals and some other magnets set the film's thinning and inner displacements and each slab's far face, which DFT holds as they are. r²SCAN+rVV10 in our DFT code (PAW, 480 eV, dipole correction) relaxed up to 6 Å on each side of the interface, and the same atoms of each slab alone, for up to three pairs of endings. The values are those of the pair with the highest work of separation less the cost of its two cuts, which is the potential's less what the bare slabs gain in DFT. Band edges are those of the unstrained bulk crystals in HSE06, plus any spin–orbit shift from r²SCAN in VASP, lined up by the atoms' potentials in each slab's middle, and followed to the interface along any field there.", "check_against_measurements": {"summary": "The valence offsets were compared with published measurements on 103 pairs, whatever face was measured, and the conduction offsets on 40, many of them derived from measured gaps. They were 0.91 and 0.93 eV off (root mean square). Half of the valence offsets were within 0.38 eV, but 19 missed by over 1 eV, and the worst by 3.9 eV. Sorted afterwards, those with a face that is said to be made neutral by a partly filled plane, or with a warning of a field, did no better than predicting no change, and those with a gap of over 6 eV were about 1.2 eV off. The work and the dipole are unchecked. About a fifth of the library was added after this comparison: most of its magnets, ordered alloys and semimetals, every crystal of over 24 atoms, and those with Pr, Nd or a noble gas.", "properties": {"valence offset": {"bar": "missed, with a mean error in a change of 0.92 eV, against a bar of 0.35 and 1.76 for predicting no change", "least_change_taken_as_resolved": "0.95 eV"}, "conduction offset": {"bar": "missed, with a mean error in a change of 0.70 eV, against a bar of 0.35 and 1.42 for predicting no change", "least_change_taken_as_resolved": "0.95 eV"}}}, "known_limit": "Our DFT code often warns that a k-mesh, which is shifted off Γ, lacks the crystal's symmetry. For 107 bulk crystals with that warning, the HSE06 gaps were within 0.1 eV of VASP's. Its effect on the slabs is untested.", "warnings": ["Nothing tests how far the two crystals would react in time, or whether this interface could be grown. Other faces, endings or oxygen contents can give very different values."], "caution": "Some of these results are doubtful; see the notes after them.", "substrate": {"formula": "SrF2", "space_group": "Fm-3m", "lattice_lengths_A": [5.774, 5.774, 5.774], "face": "(111)", "cells_in_the_ending": 1, "outer_planes_before_relaxing": "F, Sr at 0.8 Å, F at 1.7 Å", "on_the_relaxed_bare_face": "each element's outermost atom lies at a depth of 0.0 Å for F and 0.8 Å for Sr", "hse06_gap_eV": 9.07, "r2scan_rvv10_gap_without_spin_orbit_coupling_eV": 7.5, "spin_orbit_coupling_included": true, "bare_ionisation_energy_eV": 9.41, "bare_electron_affinity_eV": 0.34}, "film": {"formula": "CdAs2O6", "space_group": "P-31m", "lattice_lengths_A": [4.844, 4.844, 4.877], "face": "(10-10)", "cells_in_the_ending": 1, "outer_planes_before_relaxing": "AsO₂, CdO₂ at 1.6 Å, AsO₂ at 3.1 Å", "on_the_relaxed_bare_face": "each element's outermost atom lies at a depth of 0.0 Å for O, 1.0 Å for As and 2.1 Å for Cd", "note": "The lattice lengths are the unstrained crystal's, and the bare levels the strained film's.", "hse06_gap_eV": 4.22, "r2scan_rvv10_gap_without_spin_orbit_coupling_eV": 3.05, "spin_orbit_coupling_included": true, "bare_ionisation_energy_eV": 10.3, "bare_electron_affinity_eV": 6.08}, "fit": "3 cells of CdAs₂O₆(10-10) on 5 of SrF₂(111), with [1-21-3] along [1-21], in 72.2 Å² and 225 atoms; the film is strained by +2.9% and −1.0% in the plane and −0.3% along its normal", "values": {"valence_offset_eV": 0.28, "conduction_offset_eV": -4.57, "work_of_separation_J_per_m2": 0.67, "shortest_distance_across_A": 1.97, "interface_dipole_eV": 1.18, "alignment": "straddling (type I), with the lower conduction edge in CdAs₂O₆ and the higher valence edge in CdAs₂O₆"}, "standard_errors": {}, "definitions": {"valence_offset_eV": "The film's valence edge less the substrate's.", "conduction_offset_eV": "The film's conduction edge less the substrate's.", "work_of_separation_J_per_m2": "The energy to part the interface into two relaxed slabs, with the film still strained.", "shortest_distance_across_A": "The shortest distance between an atom of the substrate and one of the film.", "interface_dipole_eV": "How far joining raises the film's levels against the substrate's, from where a common vacuum level puts them."}, "search": ["the learned potential PET-MAD, with D3's dispersion, relaxed 32 placings, and has a work of separation of 0.68 J/m² for this one", "SrF₂ ends, before relaxing and in one cell of its face, in F, Sr at 0.8 Å, F at 1.7 Å", "CdAs₂O₆ ends, before relaxing and in one cell of its face, in AsO₂, CdO₂ at 1.6 Å, AsO₂ at 3.1 Å"], "other_endings": [], "bonding": "shortest distance across 1.97 Å (As–F, the film's atom first); contacts within 1.17 times their covalent radii and 0.7 Å of both atoms' shortest: As–F 1.4 per nm² at 1.97 Å, O–Sr 8.3 per nm² at 2.52–2.99 Å, As–Sr 1.4 per nm² at 3.45 Å", "structure": {"cell_A": [[0.0, 7.072, 0.0], [-10.207, -3.536, 0.0], [0.0, 0.0, 53.76]], "symbols": "F Sr F F Sr F F Sr F F Sr F F Sr F F Sr F F Sr F F Sr F F Sr F F Sr F F Sr F F Sr F F Sr F F Sr F F Sr F F Sr F F Sr F F Sr F F Sr F F Sr F F Sr F F Sr F F Sr F F Sr F F Sr F F Sr F F Sr F F Sr F F Sr F F Sr F O O As Cd O O As O O O O As Cd O O As O O O O As Cd O O As O O O O As Cd O O As O O O O As Cd O O As O O O O As Cd O O As O O O O As Cd O O As O O O O As Cd O O As O O O O As Cd O O As O O O O As Cd O O As O O O O As Cd O O As O O O O As Cd O O As O O O O As Cd O O As O O O O As Cd O O As O O O O As Cd O O As O O", "substrate_atoms": 90, "positions_from_the_learned_potential_A": [[-8.16, 0.0, 6.61], [-6.12, 1.18, 7.42], [-8.16, 2.36, 8.26], [-6.12, 1.18, 9.9], [-8.17, 2.36, 10.74], [-8.17, -0.0, 11.58], [-8.17, 2.36, 13.24], [-8.17, -0.0, 14.08], [-6.12, 1.18, 14.91], [-8.17, -0.0, 16.58], [-6.12, 1.18, 17.41], [-8.17, 2.36, 18.24], [-6.12, 1.18, 19.91], [-8.18, 2.37, 20.75], [-8.16, -0.01, 21.47], [-8.31, 2.3, 23.22], [-8.07, -0.05, 23.9], [-6.23, 1.19, 24.73], [-4.08, 0.0, 6.61], [-2.04, 1.18, 7.42], [-4.08, 2.36, 8.26], [-2.04, 1.18, 9.9], [-4.08, 2.36, 10.74], [-4.08, -0.0, 11.58], [-4.08, 2.36, 13.24], [-4.08, -0.0, 14.08], [-2.04, 1.18, 14.91], [-4.08, -0.0, 16.58], [-2.04, 1.18, 17.41], [-4.08, 2.36, 18.24], [-2.04, 1.18, 19.91], [-4.09, 2.32, 20.78], [-4.01, -0.04, 21.67], [-4.15, 2.31, 23.19], [-4.14, 0.08, 24.39], [-1.95, 1.14, 24.7], [-6.12, 3.54, 6.61], [-4.08, 4.71, 7.42], [-6.12, -1.18, 8.26], [-4.08, 4.72, 9.9], [-6.13, -1.18, 10.74], [-6.12, 3.54, 11.58], [-6.12, -1.18, 13.24], [-6.12, 3.54, 14.08], [-4.08, 4.71, 14.91], [-6.12, 3.54, 16.58], [-4.08, 4.71, 17.41], [-6.12, -1.18, 18.24], [-4.08, 4.71, 19.91], [-6.08, -1.19, 20.76], [-6.16, 3.52, 21.58], [-6.1, -1.17, 23.17], [-6.14, 3.52, 24.09], [-4.16, 4.79, 24.68], [-10.2, -3.53, 6.61], [-8.16, -2.36, 7.42], [-10.2, -1.18, 8.26], [-8.16, -2.36, 9.9], [-0.0, 2.36, 10.74], [0.0, 0.0, 11.58], [-10.21, -1.18, 13.24], [0.0, 0.0, 14.08], [-8.17, -2.36, 14.91], [0.0, 0.0, 16.58], [-8.17, -2.36, 17.41], [-10.21, -1.18, 18.24], [-8.17, -2.36, 19.91], [-0.03, 2.39, 20.76], [-10.2, -3.46, 21.57], [-0.03, 2.56, 23.26], [-10.13, -3.37, 24.05], [-8.11, -2.35, 24.75], [-2.04, 3.54, 6.61], [-10.2, 1.18, 7.42], [-2.04, 5.89, 8.26], [-10.21, 1.18, 9.9], [-2.04, 5.89, 10.74], [-2.04, 3.54, 11.58], [-2.04, 5.89, 13.24], [-2.04, 3.54, 14.08], [-0.0, 4.71, 14.91], [-2.04, 3.54, 16.58], [0.0, 4.71, 17.41], [-2.04, 5.89, 18.24], [0.0, 4.71, 19.91], [-2.03, 5.87, 20.86], [-2.1, 3.51, 21.59], [-1.66, 5.67, 23.37], [-2.25, 3.45, 24.18], [-1.47, 4.22, 26.59], [-9.52, -0.42, 47.15], [-6.47, -0.72, 47.13], [-8.0, -0.57, 46.53], [-1.2, 2.97, 45.55], [-7.78, 0.64, 45.22], [-8.23, -1.78, 45.22], [-8.01, -0.57, 43.82], [-6.21, -0.94, 43.71], [-9.81, -0.19, 43.71], [-8.1, -1.94, 42.63], [-7.92, 0.81, 42.63], [-6.31, 4.74, 42.49], [-9.71, -2.34, 41.09], [-6.01, -1.18, 41.09], [-10.01, 0.04, 41.1], [-9.71, 1.2, 39.7], [-7.92, 0.81, 39.53], [-8.1, -1.95, 39.52], [-9.8, -0.17, 38.48], [-6.21, -0.95, 38.49], [-8.01, -0.56, 38.31], [-1.2, 2.97, 36.91], [-7.71, 0.59, 36.91], [-8.31, -1.72, 36.91], [-8.01, -0.56, 35.52], [-6.21, -0.96, 35.35], [-9.8, -0.18, 35.33], [-8.1, -1.94, 34.3], [-7.92, 0.82, 34.31], [-6.31, 4.74, 34.13], [-9.71, -2.34, 32.73], [-6.01, -1.18, 32.73], [-10.01, 0.04, 32.73], [-9.71, 1.21, 31.36], [-7.93, 0.8, 31.2], [-8.12, -1.94, 31.15], [-9.79, -0.17, 30.09], [-6.21, -0.96, 30.11], [-7.99, -0.55, 29.99], [-8.31, 3.01, 28.27], [-7.68, 0.68, 28.64], [-8.26, -1.67, 28.5], [-7.66, -0.48, 27.29], [-6.08, -0.77, 26.88], [-8.85, -0.06, 26.28], [-6.12, 3.11, 47.15], [-3.07, 2.82, 47.13], [-4.6, 2.97, 46.53], [-8.0, 2.97, 45.55], [-4.38, 4.18, 45.22], [-4.83, 1.76, 45.22], [-4.61, 2.97, 43.82], [-2.81, 2.6, 43.71], [-6.41, 3.35, 43.71], [-4.7, 1.6, 42.63], [-4.52, 4.35, 42.63], [-2.91, 1.2, 42.49], [-6.31, 1.2, 41.09], [-2.61, 2.36, 41.09], [-6.61, 3.58, 41.1], [-6.31, 4.74, 39.7], [-4.51, 4.35, 39.53], [-4.7, 1.58, 39.52], [-6.4, 3.36, 38.48], [-2.81, 2.59, 38.49], [-4.6, 2.97, 38.31], [-8.01, 2.97, 36.91], [-4.31, 4.13, 36.91], [-4.91, 1.81, 36.91], [-4.6, 2.97, 35.52], [-2.81, 2.58, 35.35], [-6.4, 3.35, 35.33], [-4.7, 1.59, 34.3], [-4.51, 4.36, 34.31], [-2.9, 1.2, 34.13], [-6.31, 1.2, 32.73], [-2.61, 2.36, 32.73], [-6.61, 3.58, 32.73], [-6.31, 4.72, 31.33], [-4.51, 4.34, 31.13], [-4.71, 1.59, 31.21], [-6.43, 3.35, 30.11], [-2.86, 2.55, 30.08], [-4.66, 2.93, 29.98], [-4.49, -0.69, 28.46], [-4.39, 4.0, 28.48], [-4.98, 1.67, 28.65], [-5.03, 2.8, 27.3], [-3.97, 2.38, 26.14], [-6.6, 3.17, 26.88], [-2.71, -0.42, 47.15], [-9.87, 2.82, 47.13], [-1.19, 6.5, 46.53], [-4.6, -0.57, 45.55], [-0.98, 0.64, 45.22], [-1.42, 5.29, 45.22], [-1.2, 6.51, 43.82], [-9.61, 2.6, 43.71], [-3.0, -0.19, 43.71], [-1.29, 5.13, 42.63], [-1.12, 0.81, 42.63], [-9.71, 1.2, 42.49], [-2.9, 4.73, 41.09], [-9.41, 2.36, 41.09], [-3.21, 0.04, 41.1], [-2.9, 1.2, 39.7], [-1.11, 0.81, 39.53], [-1.3, 5.12, 39.52], [-3.0, -0.17, 38.48], [-9.62, 2.59, 38.49], [-1.2, 6.51, 38.31], [-4.6, -0.57, 36.91], [-0.91, 0.59, 36.91], [-1.5, 5.35, 36.91], [-1.2, 6.51, 35.52], [-9.62, 2.58, 35.35], [-3.0, -0.18, 35.33], [-1.3, 5.13, 34.3], [-1.11, 0.82, 34.31], [-9.71, 1.2, 34.13], [-2.9, 4.73, 32.73], [-9.41, 2.36, 32.73], [-3.21, 0.04, 32.73], [-2.92, 1.19, 31.35], [-1.12, 0.86, 31.15], [-1.27, 5.17, 31.24], [-3.01, -0.22, 30.16], [-9.61, 2.6, 30.12], [-1.21, 6.52, 30.0], [-1.19, 2.82, 28.57], [-1.03, 0.48, 28.53], [-1.48, 5.18, 28.76], [-1.37, 6.07, 27.24], [-10.08, 2.78, 26.55], [-2.91, -0.58, 26.8]], "relaxed_positions_A": [[-8.16, 0.0, 6.61], [-6.12, 1.18, 7.42], [-8.16, 2.36, 8.26], [-6.12, 1.18, 9.9], [-8.17, 2.36, 10.74], [-8.17, 0.0, 11.58], [-8.17, 2.36, 13.24], [-8.17, 0.0, 14.08], [-6.12, 1.18, 14.91], [-8.17, 0.0, 16.58], [-6.12, 1.18, 17.41], [-8.17, 2.36, 18.24], [-6.12, 1.18, 19.91], [-8.18, 2.37, 20.72], [-8.15, -0.01, 21.46], [-8.31, 2.3, 23.23], [-8.03, -0.05, 23.88], [-6.17, 1.17, 24.73], [-4.08, 0.0, 6.61], [-2.04, 1.18, 7.42], [-4.08, 2.36, 8.26], [-2.04, 1.18, 9.9], [-4.08, 2.36, 10.74], [-4.08, 0.0, 11.58], [-4.08, 2.36, 13.24], [-4.08, 0.0, 14.08], [-2.04, 1.18, 14.91], [-4.08, 0.0, 16.58], [-2.04, 1.18, 17.41], [-4.08, 2.36, 18.24], [-2.04, 1.18, 19.91], [-4.09, 2.33, 20.75], [-4.01, -0.03, 21.66], [-4.13, 2.32, 23.18], [-4.05, 0.03, 24.26], [-1.91, 1.18, 24.77], [-6.12, 3.54, 6.61], [-4.08, 4.71, 7.42], [-6.12, -1.18, 8.26], [-4.08, 4.72, 9.9], [-6.13, -1.18, 10.74], [-6.12, 3.54, 11.58], [-6.12, -1.18, 13.24], [-6.12, 3.54, 14.08], [-4.08, 4.71, 14.91], [-6.12, 3.54, 16.58], [-4.08, 4.71, 17.41], [-6.12, -1.18, 18.24], [-4.08, 4.71, 19.91], [-6.08, -1.19, 20.72], [-6.16, 3.51, 21.56], [-6.08, -1.2, 23.15], [-6.15, 3.51, 24.05], [-4.21, 4.74, 24.78], [-10.2, -3.53, 6.61], [-8.16, -2.36, 7.42], [-10.2, -1.18, 8.26], [-8.16, -2.36, 9.9], [-0.0, 2.36, 10.74], [0.0, 0.0, 11.58], [-10.21, -1.18, 13.24], [0.0, 0.0, 14.08], [-8.17, -2.36, 14.91], [0.0, 0.0, 16.58], [-8.17, -2.36, 17.41], [-10.21, -1.18, 18.24], [-8.17, -2.36, 19.91], [-0.03, 2.39, 20.72], [-10.21, -3.46, 21.57], [-0.01, 2.58, 23.25], [-10.13, -3.34, 24.01], [-8.1, -2.34, 24.81], [-2.04, 3.54, 6.61], [-10.2, 1.18, 7.42], [-2.04, 5.89, 8.26], [-10.21, 1.18, 9.9], [-2.04, 5.89, 10.74], [-2.04, 3.54, 11.58], [-2.04, 5.89, 13.24], [-2.04, 3.54, 14.08], [0.0, 4.71, 14.91], [-2.04, 3.54, 16.58], [0.0, 4.71, 17.41], [-2.04, 5.89, 18.24], [0.0, 4.71, 19.91], [-2.03, 5.88, 20.8], [-2.09, 3.53, 21.6], [-1.81, 5.78, 23.41], [-2.26, 3.47, 24.14], [-1.49, 4.21, 26.54], [-9.54, -0.41, 47.08], [-6.49, -0.71, 47.06], [-8.02, -0.56, 46.46], [-1.22, 2.98, 45.48], [-7.81, 0.65, 45.15], [-8.25, -1.77, 45.15], [-8.03, -0.56, 43.75], [-6.23, -0.93, 43.64], [-9.83, -0.18, 43.64], [-8.12, -1.93, 42.56], [-7.94, 0.82, 42.56], [-6.33, 4.75, 42.42], [-9.73, -2.33, 41.03], [-6.04, -1.17, 41.03], [-10.03, 0.05, 41.03], [-9.73, 1.21, 39.63], [-7.94, 0.82, 39.46], [-8.13, -1.94, 39.45], [-9.82, -0.16, 38.42], [-6.24, -0.94, 38.42], [-8.03, -0.55, 38.24], [-1.23, 2.98, 36.84], [-7.74, 0.6, 36.84], [-8.33, -1.71, 36.85], [-8.03, -0.55, 35.45], [-6.24, -0.95, 35.28], [-9.83, -0.17, 35.27], [-8.12, -1.93, 34.23], [-7.94, 0.83, 34.24], [-6.33, 4.75, 34.06], [-9.73, -2.33, 32.66], [-6.04, -1.17, 32.66], [-10.03, 0.05, 32.66], [-9.74, 1.22, 31.28], [-7.96, 0.82, 31.13], [-8.14, -1.93, 31.09], [-9.84, -0.17, 30.03], [-6.25, -0.95, 30.05], [-8.04, -0.54, 29.92], [-8.33, 3.01, 28.17], [-7.73, 0.67, 28.57], [-8.32, -1.69, 28.45], [-7.72, -0.51, 27.22], [-6.15, -0.81, 26.82], [-8.94, -0.07, 26.23], [-6.14, 3.12, 47.08], [-3.09, 2.83, 47.06], [-4.62, 2.98, 46.46], [-8.03, 2.98, 45.48], [-4.4, 4.19, 45.15], [-4.85, 1.77, 45.15], [-4.63, 2.98, 43.75], [-2.83, 2.61, 43.64], [-6.43, 3.36, 43.64], [-4.72, 1.61, 42.56], [-4.54, 4.35, 42.56], [-2.93, 1.21, 42.42], [-6.33, 1.21, 41.03], [-2.63, 2.37, 41.03], [-6.63, 3.59, 41.03], [-6.33, 4.75, 39.63], [-4.54, 4.36, 39.46], [-4.72, 1.59, 39.45], [-6.42, 3.37, 38.42], [-2.84, 2.6, 38.42], [-4.63, 2.98, 38.24], [-8.03, 2.98, 36.84], [-4.34, 4.14, 36.84], [-4.93, 1.82, 36.85], [-4.63, 2.98, 35.45], [-2.84, 2.59, 35.28], [-6.42, 3.36, 35.27], [-4.72, 1.6, 34.23], [-4.54, 4.37, 34.24], [-2.93, 1.21, 34.06], [-6.33, 1.21, 32.66], [-2.63, 2.37, 32.66], [-6.63, 3.59, 32.66], [-6.34, 4.73, 31.26], [-4.54, 4.36, 31.07], [-4.73, 1.6, 31.15], [-6.46, 3.36, 30.06], [-2.88, 2.56, 30.02], [-4.69, 2.94, 29.91], [-4.54, -0.68, 28.36], [-4.42, 4.01, 28.41], [-5.02, 1.68, 28.6], [-5.02, 2.79, 27.22], [-3.88, 2.33, 26.15], [-6.59, 3.14, 26.8], [-2.74, -0.41, 47.08], [-9.9, 2.83, 47.06], [-1.22, 6.51, 46.46], [-4.62, -0.56, 45.48], [-1.0, 0.65, 45.15], [-1.45, 5.3, 45.15], [-1.23, 6.51, 43.75], [-9.64, 2.61, 43.64], [-3.03, -0.18, 43.64], [-1.32, 5.14, 42.56], [-1.14, 0.82, 42.56], [-9.74, 1.21, 42.42], [-2.93, 4.74, 41.03], [-9.44, 2.37, 41.03], [-3.23, 0.05, 41.03], [-2.93, 1.21, 39.63], [-1.13, 0.82, 39.46], [-1.32, 5.13, 39.45], [-3.02, -0.16, 38.42], [-9.64, 2.6, 38.42], [-1.23, 6.52, 38.24], [-4.63, -0.56, 36.84], [-0.93, 0.6, 36.84], [-1.53, 5.36, 36.85], [-1.23, 6.52, 35.45], [-9.64, 2.59, 35.28], [-3.02, -0.17, 35.27], [-1.32, 5.14, 34.23], [-1.13, 0.83, 34.24], [-9.73, 1.21, 34.06], [-2.93, 4.74, 32.66], [-9.44, 2.37, 32.66], [-3.23, 0.05, 32.66], [-2.95, 1.2, 31.28], [-1.15, 0.87, 31.09], [-1.3, 5.19, 31.17], [-3.04, -0.2, 30.09], [-9.64, 2.61, 30.05], [-1.24, 6.54, 29.93], [-1.24, 2.82, 28.46], [-1.06, 0.5, 28.46], [-1.5, 5.2, 28.71], [-1.4, 6.07, 27.18], [-10.1, 2.76, 26.5], [-2.94, -0.58, 26.73]], "largest_force_eV_per_A": 0.147}, "notes_on_the_results": {"warnings": ["The joined cell has rearranged, moving an atom of F in SrF₂ by 2.3 Å and an atom of O in CdAs₂O₆ by 1.3 Å, and another search could end elsewhere.", "The crystals have begun to react or mix, and the values include that. These atoms have lost at least half of their shortest bonds to their own crystal, and are bonded to the other: 1 F of SrF₂ (from Sr to As).", "Alone, the slab of CdAs₂O₆ has rearranged, moving an atom of O by 1.3 Å, much as in the joined cell. Its bare levels are that slab's, and the work is measured against it."]}, "run_times": ["structure search with the learned potential PET-MAD and D3 (225 atoms): 718 s on 16 vCPUs (AMD EPYC).", "r²SCAN+rVV10 potentials and edges of a bulk crystal in our DFT code, 2 runs (3 to 9 atoms): 6 to 8 s each on 16 vCPUs (AMD EPYC, Intel Xeon).", "HSE06 band edges of a bulk crystal in our DFT code, 2 runs (3 to 9 atoms): 9 to 12 s each on 16 vCPUs (AMD EPYC, Intel Xeon).", "r²SCAN+rVV10 relaxation of a slab in our DFT code, 3 runs (90 to 225 atoms): 81 to 2,737 s each on 16 vCPUs (Intel Xeon).", "r²SCAN+rVV10 single point of a slab in our DFT code, 3 runs (90 to 225 atoms): 52 to 326 s each on 16 vCPUs (Intel Xeon)."]}